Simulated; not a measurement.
{"formula": "Pm2O2(CO3)", "space_group": "Cmcm", "property": "band gap", "method": {"name": "HSE06, without phonons or spin–orbit coupling", "program": "our DFT code", "known_error": "In our tests on crystals other than halides to which it gave 4 to 6 eV, HSE06 missed 14 measured band gaps by 0.4 eV on average, nearly always too narrow, and 28 edges of absorption by as much, either way."}, "notes": ["HSE06's band edges were sought on its k-mesh, at points where the ground state's bands lie at or near their edges, and where its own levels pointed to a narrower gap. So a place that symmetry doesn't fix is usually taken from those bands, and is only rough.", "Real 4f levels can lie within the gap, and absorb light below it.", "Coordinates of k are in the reciprocal axes of the conventional cell.", "The remaining notes are on the crystal's structure and ground state.", "Pm is calculated as trivalent, with its 4f electrons held in the core, so their moment and levels are left out. Its PAW file is pslibrary's, regenerated with an added f projector that was set by agreement with VASP."], "structure": {"cell": {"a": 3.893, "b": 7.009, "c": 15.562}, "sites": [["Pm", "8f", 0, 0.1646, 0.0947], ["C", "4c", 0, 0.4277, 0.25], ["O", "4c", 0, 0.2463, 0.25], ["O", "8f", 0, 0.1642, 0.5578], ["O", "8f", 0, 0.4854, 0.6769]], "relaxed_in": "r²SCAN", "starting_structure": "a guess, made by putting other elements into another crystal's structure, and relaxing or resizing it with learned potentials"}, "values": {"band_gap_eV": 5.63, "gap_type": "direct", "valence_top_at": "near k = (0.31, 1, 0)", "conduction_bottom_at": "near k = (0.31, 1, 0)", "least_direct_gap_eV": 5.63}, "ground_state": {"method": "r²SCAN", "program": "our DFT code", "energy_above_hull_meV_per_atom": 0, "band_gap_eV": 4.49, "magnetic_order_without_4f_moments": "none"}, "run_times": {"this_property": ["Our DFT code, HSE06 single point with band energies (16 atoms, 30 k-points, bands at 6 k-points): 1.9 min on 16 vCPUs (Intel Xeon)."]}}